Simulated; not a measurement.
{"series": "Reactions at a model of a methoxy group (silica, as Si(OCH3)(OSiH3)3), at its Si–OCH3: exchange", "what_changes": "the molecule", "about": "These values are gathered from the members' own records, and the series may have further members that aren't given here. A pair of members is compared in the methods that have both. The methods disagree on it if two put it in opposite orders, each by more than any stated margin, and it's otherwise too close to tell if one is within that margin. Signs are counted likewise. A percentage is null where the mean size is within the margin. Agreement between methods doesn't show that they're right.", "quantities": [{"quantity": "the reaction's enthalpy at 298 K, in kJ/mol", "methods_and_checks": ["Single points in def2-TZVPD in PySCF, on ωB97X-D3(BJ) structures (or in a few cases ωB97X-V's) that the learned potential OrbMol-v2 proposed, with harmonic thermal terms. Each is one reaction of free molecules in the gas, which was listed by rule, and the pair may react faster in another way. Against measurements on small molecules, ωB97M-V missed three of our five marks. Its reaction enthalpies are off by 7 kJ/mol on average (8%) in 27 cases with no transition metal, which passed, and by 20 (24%) in 14 with one, which missed. Its 16 rates of abstraction are off threefold on average, which passed. Its 12 other rates are off twentyfold, and their changes between like cases by 106%, which missed. The worst are its only two of transition metals: Ti(NMe2)4 with NH3 is ten million times too slow, for no known reason, and Fe(CO)4 with H2, which changes spin, 20,000 times too fast. Its 20 activation energies are off by 7 kJ/mol (42%), which missed. In that order CCSD(T), which lacks that Ti case, is off by 6%, 16%, elevenfold, eightfold and 21%. Four more cases have no calculated rate. Nearly all the rates are of silanes and germanes, and none is of Mo, W, Ru, Rh or Ir, nor of an exchange between centres, a silylation, an addition to an oxo or a transfer of O. The second reactant is a small molecule that stands for one site of a surface, and its other groups only cap the bonds that would go on into the solid. It's free in the gas, so it lacks the solid's stiffness, crowding and neighbouring sites, and a cap that bends round and binds can set a value or a trend. Each molecule is taken as a monomer, though some dimerise, as many of Al's do. No site's model was checked against a measurement on a surface. So a small difference between two sites may be chance."], "members": [{"member": "Al(CH3)3 + Si(OCH3)(OSiH3)3 → Al(CH3O)(CH3)2 + Si(CH3)(OSiH3)3", "ωB97M-V": -35.1, "PW6B95-D3(BJ)": -38.3, "PBE0-D3(BJ)": -36.3, "r²SCAN-D4": -35.5}, {"member": "Al(CH3CH(CH3)O)(CH3)2 + Si(OCH3)(OSiH3)3 → Al(CH3CH(CH3)O)(CH3O)(CH3) + Si(CH3)(OSiH3)3", "ωB97M-V": -26.7, "PW6B95-D3(BJ)": -30.9, "PBE0-D3(BJ)": -28.3, "r²SCAN-D4": -26.9}, {"member": "Al(CH3CH(CH3)O)(CH3)2 + Si(OCH3)(OSiH3)3 → Al(CH3O)(CH3)2 + Si(OSiH3)3(OCH(CH3)2)", "note": "The pair has a bound form at -118 kJ/mol in ωB97M-V, far under both the free reactants and the products. Unless only a cap holds that, the molecule may stay on the site instead, or react in another way.", "ωB97M-V": -2.9, "PW6B95-D3(BJ)": -3.9, "PBE0-D3(BJ)": -2.9, "r²SCAN-D4": -2.2}, {"member": "C6H5NH2 + Si(OCH3)(OSiH3)3 → CH3OH + Si(OSiH3)3(NHC6H5)", "ωB97M-V": 39.7, "PW6B95-D3(BJ)": 36.5, "PBE0-D3(BJ)": 35.8, "r²SCAN-D4": 42.5}, {"member": "CH3C(O)OH + Si(OCH3)(OSiH3)3 → CH3OH + Si(OSiH3)3(OC(O)(CH3))", "ωB97M-V": 2.2, "PW6B95-D3(BJ)": 0.4, "PBE0-D3(BJ)": 5.3, "r²SCAN-D4": 4.7}, {"member": "CH3CH2OH + Si(OCH3)(OSiH3)3 → CH3OH + Si(OSiH3)3(OCH2CH3)", "ωB97M-V": -1.9, "PW6B95-D3(BJ)": -2.7, "PBE0-D3(BJ)": -2.1, "r²SCAN-D4": -1.3}, {"member": "CH3CH2SH + Si(OCH3)(OSiH3)3 → CH3OH + Si(OSiH3)3(SCH2CH3)", "ωB97M-V": 58.8, "PW6B95-D3(BJ)": 53.4, "PBE0-D3(BJ)": 47.8, "r²SCAN-D4": 57.5}, {"member": "CoCp(CO)2 + Si(OCH3)(OSiH3)3 → Co(CH3O)(CO)2 + Si(OSiH3)3(cyclo[CHCHCHCHCH]) (Cp is cyclopentadienyl, C5H5) (Co(CH3O)(CO)2 as a triplet)", "note": "Its own record has doubts.", "ωB97M-V": 218.7, "PW6B95-D3(BJ)": 224.6, "PBE0-D3(BJ)": 216.3, "r²SCAN-D4": 259.8}, {"member": "CoCp2 + Si(OCH3)(OSiH3)3 → Co(CH3O)Cp + Si(OSiH3)3(cyclo[CHCHCHCHCH]) (Cp is cyclopentadienyl, C5H5) (Co(CH3O)Cp as a quartet)", "note": "Its own record has doubts.", "ωB97M-V": 172.9, "PW6B95-D3(BJ)": 182.4, "PBE0-D3(BJ)": 164.7, "r²SCAN-D4": 212.3}, {"member": "H2O + Si(OCH3)(OSiH3)3 → CH3OH + Si(OH)(OSiH3)3", "ωB97M-V": 5.6, "PW6B95-D3(BJ)": 4.7, "PBE0-D3(BJ)": 4.8, "r²SCAN-D4": 4.7}, {"member": "HCl + Si(OCH3)(OSiH3)3 → CH3OH + SiCl(OSiH3)3", "ωB97M-V": 19.4, "PW6B95-D3(BJ)": 16.9, "PBE0-D3(BJ)": 13.2, "r²SCAN-D4": 18.4}, {"member": "HF + Si(OCH3)(OSiH3)3 → CH3OH + SiF(OSiH3)3", "ωB97M-V": -33.2, "PW6B95-D3(BJ)": -36.5, "PBE0-D3(BJ)": -33.2, "r²SCAN-D4": -35.9}, {"member": "HN(CH3)2 + Si(OCH3)(OSiH3)3 → CH3OH + Si(OSiH3)3(N(CH3)2)", "ωB97M-V": 44.0, "PW6B95-D3(BJ)": 44.0, "PBE0-D3(BJ)": 40.4, "r²SCAN-D4": 46.9}, {"member": "HfCl4 + Si(OCH3)(OSiH3)3 → Hf(CH3O)Cl3 + SiCl(OSiH3)3", "note": "Its own record has doubts.", "ωB97M-V": 12.4, "PW6B95-D3(BJ)": 12.4, "PBE0-D3(BJ)": 11.6, "r²SCAN-D4": 14.0}, {"member": "HfCpCl3 + Si(OCH3)(OSiH3)3 → Hf(CH3O)Cl3 + Si(OSiH3)3(cyclo[CHCHCHCHCH]) (Cp is cyclopentadienyl, C5H5)", "ωB97M-V": 101.5, "PW6B95-D3(BJ)": 103.9, "PBE0-D3(BJ)": 95.2, "r²SCAN-D4": 92.2}, {"member": "HfCpCl3 + Si(OCH3)(OSiH3)3 → Hf(CH3O)CpCl2 + SiCl(OSiH3)3 (Cp is cyclopentadienyl, C5H5)", "ωB97M-V": 30.3, "PW6B95-D3(BJ)": 30.4, "PBE0-D3(BJ)": 29.1, "r²SCAN-D4": 28.5}, {"member": "HfI4 + Si(OCH3)(OSiH3)3 → Hf(CH3O)I3 + SiI(OSiH3)3", "note": "Its own record has doubts.", "ωB97M-V": 11.1, "PW6B95-D3(BJ)": 16.5, "PBE0-D3(BJ)": 13.2, "r²SCAN-D4": 15.3}, {"member": "MoCl5 + Si(OCH3)(OSiH3)3 → Mo(CH3O)Cl4 + SiCl(OSiH3)3", "ωB97M-V": -29.3, "PW6B95-D3(BJ)": -21.1, "PBE0-D3(BJ)": -24.1, "r²SCAN-D4": -22.5}, {"member": "MoH2Cp2 + Si(OCH3)(OSiH3)3 → MoH(CH3O)Cp2 + SiH(OSiH3)3 (Cp is cyclopentadienyl, C5H5)", "ωB97M-V": 141.5, "PW6B95-D3(BJ)": 132.2, "PBE0-D3(BJ)": 138.4, "r²SCAN-D4": 130.0}, {"member": "MoH2Cp2 + Si(OCH3)(OSiH3)3 → MoH2(CH3O)Cp + Si(OSiH3)3(cyclo[CHCHCHCHCH]) (Cp is cyclopentadienyl, C5H5)", "ωB97M-V": 229.0, "PW6B95-D3(BJ)": 232.6, "PBE0-D3(BJ)": 226.1, "r²SCAN-D4": 216.2}, {"member": "MoO2Br2 + Si(OCH3)(OSiH3)3 → MoO2(CH3O)Br + SiBr(OSiH3)3", "note": "Its own record has doubts.", "ωB97M-V": 32.1, "PW6B95-D3(BJ)": 34.8, "PBE0-D3(BJ)": 30.9, "r²SCAN-D4": 32.0}, {"member": "MoOCl4 + Si(OCH3)(OSiH3)3 → MoO(CH3O)Cl3 + SiCl(OSiH3)3", "ωB97M-V": -22.8, "PW6B95-D3(BJ)": -16.7, "PBE0-D3(BJ)": -20.5, "r²SCAN-D4": -21.1}, {"member": "MoOF4 + Si(OCH3)(OSiH3)3 → MoO(CH3O)F3 + SiF(OSiH3)3", "note": "Its own record has doubts.", "ωB97M-V": -37.6, "PW6B95-D3(BJ)": -46.9, "PBE0-D3(BJ)": -43.6, "r²SCAN-D4": -42.2}, {"member": "NH3 + Si(OCH3)(OSiH3)3 → CH3OH + Si(NH2)(OSiH3)3", "ωB97M-V": 48.2, "PW6B95-D3(BJ)": 48.1, "PBE0-D3(BJ)": 44.8, "r²SCAN-D4": 50.2}, {"member": "RuCp2 + Si(OCH3)(OSiH3)3 → Ru(CH3O)Cp + Si(OSiH3)3(cyclo[CHCHCHCHCH]) (Cp is cyclopentadienyl, C5H5)", "note": "Its own record has doubts.", "ωB97M-V": 343.7, "PW6B95-D3(BJ)": 341.3, "PBE0-D3(BJ)": 333.9, "r²SCAN-D4": 324.2}, {"member": "Si(CH3)2(N(CH3)2)2 + Si(OCH3)(OSiH3)3 → Si(CH3)2(OCH3)(N(CH3)2) + Si(OSiH3)3(N(CH3)2)", "note": "Its own record has doubts.", "ωB97M-V": -5.6, "PW6B95-D3(BJ)": -5.9, "PBE0-D3(BJ)": -5.6, "r²SCAN-D4": -5.3}, {"member": "Si(CH3)3(N(CH3)2) + Si(OCH3)(OSiH3)3 → Si(CH3)3(OCH3) + Si(OSiH3)3(N(CH3)2)", "note": "Its own record has doubts.", "ωB97M-V": -6.1, "PW6B95-D3(BJ)": -7.1, "PBE0-D3(BJ)": -6.7, "r²SCAN-D4": -5.9}, {"member": "SiCl(CH3)3 + Si(OCH3)(OSiH3)3 → Si(CH3)3(OCH3) + SiCl(OSiH3)3", "ωB97M-V": 24.4, "PW6B95-D3(BJ)": 24.7, "PBE0-D3(BJ)": 25.1, "r²SCAN-D4": 24.5}, {"member": "SiCl3(CH2CH2CH3) + Si(OCH3)(OSiH3)3 → SiCl2(OCH3)(CH2CH2CH3) + SiCl(OSiH3)3", "note": "Its own record has doubts.", "ωB97M-V": -5.9, "PW6B95-D3(BJ)": -5.3, "PBE0-D3(BJ)": -4.9, "r²SCAN-D4": -5.6}, {"member": "WCl5 + Si(OCH3)(OSiH3)3 → W(CH3O)Cl4 + SiCl(OSiH3)3", "note": "Its own record has doubts.", "ωB97M-V": -29.9, "PW6B95-D3(BJ)": -23.1, "PBE0-D3(BJ)": -25.3, "r²SCAN-D4": -23.9}, {"member": "WF6 + Si(OCH3)(OSiH3)3 → W(CH3O)F5 + SiF(OSiH3)3", "note": "Its own record has doubts.", "ωB97M-V": -48.9, "PW6B95-D3(BJ)": -59.4, "PBE0-D3(BJ)": -54.2, "r²SCAN-D4": -50.4}], "agreement": {"margin": 4.0, "all methods": {"on_each_member's_sign": {"agree": 28, "disagree": 0, "too_close_to_tell": 3}, "on_each_pair's_order": {"agree": 434, "disagree": 1, "too_close_to_tell": 30}}, "PW6B95-D3(BJ) against ωB97M-V": {"on_each_member's_sign": {"agree": 28, "disagree": 0, "too_close_to_tell": 3}, "on_each_pair's_order": {"agree": 442, "disagree": 0, "too_close_to_tell": 23}, "mean_difference": -0.245, "mean_absolute_difference_as_percent_of_the_mean_size": 6.1, "mean_absolute_difference_in_changes_between_members_as_percent_of_their_mean_size": 6.1}, "PBE0-D3(BJ) against ωB97M-V": {"on_each_member's_sign": {"agree": 28, "disagree": 0, "too_close_to_tell": 3}, "on_each_pair's_order": {"agree": 440, "disagree": 0, "too_close_to_tell": 25}, "mean_difference": -1.96, "mean_absolute_difference_as_percent_of_the_mean_size": 5.4, "mean_absolute_difference_in_changes_between_members_as_percent_of_their_mean_size": 4.8}, "r²SCAN-D4 against ωB97M-V": {"on_each_member's_sign": {"agree": 28, "disagree": 0, "too_close_to_tell": 3}, "on_each_pair's_order": {"agree": 438, "disagree": 1, "too_close_to_tell": 26}, "mean_difference": 1.47, "mean_absolute_difference_as_percent_of_the_mean_size": 9.9, "mean_absolute_difference_in_changes_between_members_as_percent_of_their_mean_size": 11.2}}}, {"quantity": "the enthalpy of the fastest path's highest saddle over the free reactants at 298 K, in kJ/mol", "methods_and_checks": ["Single points in def2-TZVPD in PySCF, on ωB97X-D3(BJ) structures (or in a few cases ωB97X-V's) that the learned potential OrbMol-v2 proposed, with harmonic thermal terms. Each is one reaction of free molecules in the gas, which was listed by rule, and the pair may react faster in another way. Against measurements on small molecules, ωB97M-V missed three of our five marks. Its reaction enthalpies are off by 7 kJ/mol on average (8%) in 27 cases with no transition metal, which passed, and by 20 (24%) in 14 with one, which missed. Its 16 rates of abstraction are off threefold on average, which passed. Its 12 other rates are off twentyfold, and their changes between like cases by 106%, which missed. The worst are its only two of transition metals: Ti(NMe2)4 with NH3 is ten million times too slow, for no known reason, and Fe(CO)4 with H2, which changes spin, 20,000 times too fast. Its 20 activation energies are off by 7 kJ/mol (42%), which missed. In that order CCSD(T), which lacks that Ti case, is off by 6%, 16%, elevenfold, eightfold and 21%. Four more cases have no calculated rate. Nearly all the rates are of silanes and germanes, and none is of Mo, W, Ru, Rh or Ir, nor of an exchange between centres, a silylation, an addition to an oxo or a transfer of O. The second reactant is a small molecule that stands for one site of a surface, and its other groups only cap the bonds that would go on into the solid. It's free in the gas, so it lacks the solid's stiffness, crowding and neighbouring sites, and a cap that bends round and binds can set a value or a trend. Each molecule is taken as a monomer, though some dimerise, as many of Al's do. No site's model was checked against a measurement on a surface. So a small difference between two sites may be chance."], "members": [{"member": "Al(CH3)3 + Si(OCH3)(OSiH3)3 → Al(CH3O)(CH3)2 + Si(CH3)(OSiH3)3", "ωB97M-V": 13.1, "PW6B95-D3(BJ)": 7.2, "PBE0-D3(BJ)": 9.2, "r²SCAN-D4": 10.2}, {"member": "Al(CH3CH(CH3)O)(CH3)2 + Si(OCH3)(OSiH3)3 → Al(CH3CH(CH3)O)(CH3O)(CH3) + Si(CH3)(OSiH3)3", "ωB97M-V": 11.0, "PW6B95-D3(BJ)": 2.6, "PBE0-D3(BJ)": 8.1, "r²SCAN-D4": 10.0}, {"member": "Al(CH3CH(CH3)O)(CH3)2 + Si(OCH3)(OSiH3)3 → Al(CH3O)(CH3)2 + Si(OSiH3)3(OCH(CH3)2)", "note": "Its path has no saddle, so no barrier was found beyond the reaction's own enthalpy."}, {"member": "C6H5NH2 + Si(OCH3)(OSiH3)3 → CH3OH + Si(OSiH3)3(NHC6H5)", "note": "The highest saddle is also held by another of the model's groups (O–Si 1.95 Å, order 0.49). Unless that is a neighbouring group of the site itself, a surface may not offer it, so the saddle may lie too low.", "ωB97M-V": 117.8, "PW6B95-D3(BJ)": 117.2, "PBE0-D3(BJ)": 119.6, "r²SCAN-D4": 125.8}, {"member": "CH3C(O)OH + Si(OCH3)(OSiH3)3 → CH3OH + Si(OSiH3)3(OC(O)(CH3))", "ωB97M-V": 17.6, "PW6B95-D3(BJ)": 18.7, "PBE0-D3(BJ)": 16.9, "r²SCAN-D4": 13.5}, {"member": "CH3CH2OH + Si(OCH3)(OSiH3)3 → CH3OH + Si(OSiH3)3(OCH2CH3)", "ωB97M-V": 65.5, "PW6B95-D3(BJ)": 65.5, "PBE0-D3(BJ)": 63.7, "r²SCAN-D4": 60.3}, {"member": "CH3CH2SH + Si(OCH3)(OSiH3)3 → CH3OH + Si(OSiH3)3(SCH2CH3)", "ωB97M-V": 120.1, "PW6B95-D3(BJ)": 114.1, "PBE0-D3(BJ)": 104.4, "r²SCAN-D4": 106.7}, {"member": "CoCp(CO)2 + Si(OCH3)(OSiH3)3 → Co(CH3O)(CO)2 + Si(OSiH3)3(cyclo[CHCHCHCHCH]) (Cp is cyclopentadienyl, C5H5) (Co(CH3O)(CO)2 as a triplet)", "note": "Its own record has doubts.", "ωB97M-V": 138.5, "PW6B95-D3(BJ)": 156.7, "PBE0-D3(BJ)": 148.7, "r²SCAN-D4": 188.7}, {"member": "CoCp2 + Si(OCH3)(OSiH3)3 → Co(CH3O)Cp + Si(OSiH3)3(cyclo[CHCHCHCHCH]) (Cp is cyclopentadienyl, C5H5) (Co(CH3O)Cp as a quartet)", "note": "The highest saddle is also held by another of the model's groups (Co–O 2.43 Å, order 0.16). Unless that is a neighbouring group of the site itself, a surface may not offer it, so the saddle may lie too low. Its own record has other doubts.", "ωB97M-V": 111.5, "PW6B95-D3(BJ)": 114.2, "PBE0-D3(BJ)": 111.7, "r²SCAN-D4": 157.6}, {"member": "H2O + Si(OCH3)(OSiH3)3 → CH3OH + Si(OH)(OSiH3)3", "ωB97M-V": 79.0, "PW6B95-D3(BJ)": 79.8, "PBE0-D3(BJ)": 76.3, "r²SCAN-D4": 71.7}, {"member": "HCl + Si(OCH3)(OSiH3)3 → CH3OH + SiCl(OSiH3)3", "ωB97M-V": 64.7, "PW6B95-D3(BJ)": 62.2, "PBE0-D3(BJ)": 62.0, "r²SCAN-D4": 64.5}, {"member": "HF + Si(OCH3)(OSiH3)3 → CH3OH + SiF(OSiH3)3", "ωB97M-V": 44.2, "PW6B95-D3(BJ)": 45.2, "PBE0-D3(BJ)": 48.1, "r²SCAN-D4": 38.2}, {"member": "HN(CH3)2 + Si(OCH3)(OSiH3)3 → CH3OH + Si(OSiH3)3(N(CH3)2)", "note": "The highest saddle is also held by another of the model's groups (O–Si 1.94 Å, order 0.50). Unless that is a neighbouring group of the site itself, a surface may not offer it, so the saddle may lie too low.", "ωB97M-V": 79.6, "PW6B95-D3(BJ)": 80.0, "PBE0-D3(BJ)": 81.0, "r²SCAN-D4": 82.8}, {"member": "HfCl4 + Si(OCH3)(OSiH3)3 → Hf(CH3O)Cl3 + SiCl(OSiH3)3", "note": "The highest saddle is also held by another of the model's groups (Hf–O 2.27 Å, order 0.35). Unless that is a neighbouring group of the site itself, a surface may not offer it, so the saddle may lie too low. Its own record has other doubts.", "ωB97M-V": -8.2, "PW6B95-D3(BJ)": -12.1, "PBE0-D3(BJ)": 1.7, "r²SCAN-D4": 8.9}, {"member": "HfCpCl3 + Si(OCH3)(OSiH3)3 → Hf(CH3O)Cl3 + Si(OSiH3)3(cyclo[CHCHCHCHCH]) (Cp is cyclopentadienyl, C5H5)", "note": "The highest saddle is also held by another of the model's groups (Hf–O 2.32 Å, order 0.30). Unless that is a neighbouring group of the site itself, a surface may not offer it, so the saddle may lie too low.", "ωB97M-V": 111.6, "PW6B95-D3(BJ)": 107.3, "PBE0-D3(BJ)": 116.2, "r²SCAN-D4": 113.8}, {"member": "HfCpCl3 + Si(OCH3)(OSiH3)3 → Hf(CH3O)CpCl2 + SiCl(OSiH3)3 (Cp is cyclopentadienyl, C5H5)", "note": "The highest saddle is also held by another of the model's groups (Hf–O 2.33 Å, order 0.29). Unless that is a neighbouring group of the site itself, a surface may not offer it, so the saddle may lie too low.", "ωB97M-V": 23.2, "PW6B95-D3(BJ)": 12.2, "PBE0-D3(BJ)": 34.9, "r²SCAN-D4": 42.7}, {"member": "HfI4 + Si(OCH3)(OSiH3)3 → Hf(CH3O)I3 + SiI(OSiH3)3", "note": "The highest saddle is also held by another of the model's groups (Hf–O 2.26 Å, order 0.36). Unless that is a neighbouring group of the site itself, a surface may not offer it, so the saddle may lie too low. Its own record has other doubts.", "ωB97M-V": -7.1, "PW6B95-D3(BJ)": -17.1, "PBE0-D3(BJ)": -0.2, "r²SCAN-D4": 19.5}, {"member": "MoCl5 + Si(OCH3)(OSiH3)3 → Mo(CH3O)Cl4 + SiCl(OSiH3)3", "ωB97M-V": 24.0, "PW6B95-D3(BJ)": 20.9, "PBE0-D3(BJ)": 27.2, "r²SCAN-D4": 29.8}, {"member": "MoH2Cp2 + Si(OCH3)(OSiH3)3 → MoH(CH3O)Cp2 + SiH(OSiH3)3 (Cp is cyclopentadienyl, C5H5)", "ωB97M-V": 175.7, "PW6B95-D3(BJ)": 162.1, "PBE0-D3(BJ)": 171.2, "r²SCAN-D4": 169.9}, {"member": "MoH2Cp2 + Si(OCH3)(OSiH3)3 → MoH2(CH3O)Cp + Si(OSiH3)3(cyclo[CHCHCHCHCH]) (Cp is cyclopentadienyl, C5H5)", "ωB97M-V": 201.2, "PW6B95-D3(BJ)": 194.7, "PBE0-D3(BJ)": 196.8, "r²SCAN-D4": 188.7}, {"member": "MoO2Br2 + Si(OCH3)(OSiH3)3 → MoO2(CH3O)Br + SiBr(OSiH3)3", "note": "Its own record has doubts.", "ωB97M-V": 62.7, "PW6B95-D3(BJ)": 62.3, "PBE0-D3(BJ)": 65.2, "r²SCAN-D4": 70.6}, {"member": "MoOCl4 + Si(OCH3)(OSiH3)3 → MoO(CH3O)Cl3 + SiCl(OSiH3)3", "ωB97M-V": 37.4, "PW6B95-D3(BJ)": 33.8, "PBE0-D3(BJ)": 42.2, "r²SCAN-D4": 44.1}, {"member": "MoOF4 + Si(OCH3)(OSiH3)3 → MoO(CH3O)F3 + SiF(OSiH3)3", "note": "Its own record has doubts.", "ωB97M-V": -5.4, "PW6B95-D3(BJ)": -10.2, "PBE0-D3(BJ)": 3.0, "r²SCAN-D4": -3.2}, {"member": "NH3 + Si(OCH3)(OSiH3)3 → CH3OH + Si(NH2)(OSiH3)3", "note": "The highest saddle is also held by another of the model's groups (O–Si 1.96 Å, order 0.48). Unless that is a neighbouring group of the site itself, a surface may not offer it, so the saddle may lie too low.", "ωB97M-V": 120.6, "PW6B95-D3(BJ)": 118.0, "PBE0-D3(BJ)": 117.5, "r²SCAN-D4": 119.7}, {"member": "RuCp2 + Si(OCH3)(OSiH3)3 → Ru(CH3O)Cp + Si(OSiH3)3(cyclo[CHCHCHCHCH]) (Cp is cyclopentadienyl, C5H5)", "note": "The highest saddle is also held by another of the model's groups (Ru–O 2.18 Å, order 0.26). Unless that is a neighbouring group of the site itself, a surface may not offer it, so the saddle may lie too low. Its own record has other doubts.", "ωB97M-V": 292.3, "PW6B95-D3(BJ)": 281.5, "PBE0-D3(BJ)": 289.3, "r²SCAN-D4": 282.9}, {"member": "Si(CH3)2(N(CH3)2)2 + Si(OCH3)(OSiH3)3 → Si(CH3)2(OCH3)(N(CH3)2) + Si(OSiH3)3(N(CH3)2)", "note": "Its own record has doubts.", "ωB97M-V": 62.1, "PW6B95-D3(BJ)": 59.0, "PBE0-D3(BJ)": 70.3, "r²SCAN-D4": 72.1}, {"member": "Si(CH3)3(N(CH3)2) + Si(OCH3)(OSiH3)3 → Si(CH3)3(OCH3) + Si(OSiH3)3(N(CH3)2)", "note": "Its own record has doubts.", "ωB97M-V": 55.4, "PW6B95-D3(BJ)": 52.8, "PBE0-D3(BJ)": 62.2, "r²SCAN-D4": 64.1}, {"member": "SiCl(CH3)3 + Si(OCH3)(OSiH3)3 → Si(CH3)3(OCH3) + SiCl(OSiH3)3", "ωB97M-V": 102.9, "PW6B95-D3(BJ)": 101.5, "PBE0-D3(BJ)": 111.4, "r²SCAN-D4": 113.1}, {"member": "SiCl3(CH2CH2CH3) + Si(OCH3)(OSiH3)3 → SiCl2(OCH3)(CH2CH2CH3) + SiCl(OSiH3)3", "note": "Its own record has doubts.", "ωB97M-V": 85.1, "PW6B95-D3(BJ)": 81.1, "PBE0-D3(BJ)": 91.5, "r²SCAN-D4": 97.2}, {"member": "WCl5 + Si(OCH3)(OSiH3)3 → W(CH3O)Cl4 + SiCl(OSiH3)3", "note": "Its own record has doubts.", "ωB97M-V": 11.6, "PW6B95-D3(BJ)": 9.5, "PBE0-D3(BJ)": 17.8, "r²SCAN-D4": 22.2}, {"member": "WF6 + Si(OCH3)(OSiH3)3 → W(CH3O)F5 + SiF(OSiH3)3", "note": "Its own record has doubts.", "ωB97M-V": 44.5, "PW6B95-D3(BJ)": 40.2, "PBE0-D3(BJ)": 54.2, "r²SCAN-D4": 45.0}], "agreement": {"margin": 4.0, "all methods": {"on_each_member's_sign": {"agree": 26, "disagree": 2, "too_close_to_tell": 2}, "on_each_pair's_order": {"agree": 381, "disagree": 19, "too_close_to_tell": 35}}, "PW6B95-D3(BJ) against ωB97M-V": {"on_each_member's_sign": {"agree": 29, "disagree": 0, "too_close_to_tell": 1}, "on_each_pair's_order": {"agree": 408, "disagree": 1, "too_close_to_tell": 26}, "mean_difference": -3.04, "mean_absolute_difference_as_percent_of_the_mean_size": 6.1, "mean_absolute_difference_in_changes_between_members_as_percent_of_their_mean_size": 7.8}, "PBE0-D3(BJ) against ωB97M-V": {"on_each_member's_sign": {"agree": 27, "disagree": 0, "too_close_to_tell": 3}, "on_each_pair's_order": {"agree": 406, "disagree": 3, "too_close_to_tell": 26}, "mean_difference": 2.33, "mean_absolute_difference_as_percent_of_the_mean_size": 7.0, "mean_absolute_difference_in_changes_between_members_as_percent_of_their_mean_size": 9.4}, "r²SCAN-D4 against ωB97M-V": {"on_each_member's_sign": {"agree": 27, "disagree": 2, "too_close_to_tell": 1}, "on_each_pair's_order": {"agree": 390, "disagree": 12, "too_close_to_tell": 33}, "mean_difference": 5.96, "mean_absolute_difference_as_percent_of_the_mean_size": 13.8, "mean_absolute_difference_in_changes_between_members_as_percent_of_their_mean_size": 21.1}}}]}